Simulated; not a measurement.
{"formula": "Tl2Ba4O6(CO3)", "space_group": "Cm", "property": "band gap", "method": {"name": "HSE06, without phonons or spin–orbit coupling, but for the values that name the coupling", "program": "dft", "known_error": "In our tests on 150 semiconductors to which it gave 1 to 4 eV, HSE06 missed the measured gap by 0.3 eV on average, and was up to about 1 eV too narrow in ionic ones."}, "notes": ["The change that spin–orbit coupling makes to the gap is from HSE06 made self-consistent with it.", "Coordinates of k are in the reciprocal axes of the conventional cell."], "caution": "The crystal's structure or ground state is in some doubt; see the notes after the results.", "values": {"band_gap_eV": 2.72, "gap_type": "indirect", "valence_top_at": "zone-boundary point k = (1, 0, −0.5)", "conduction_bottom_at": "Γ", "least_direct_gap_eV": 3.36, "least_direct_gap_at": "Γ", "band_gap_with_spin_orbit_eV": 2.71, "least_direct_gap_with_spin_orbit_eV": 3.37}, "structure": {"cell": {"a": 7.526, "b": 19.303, "c": 5.365, "beta": 134.35}, "sites": [["Tl", "4b", 0, 0.2482, 0], ["Ba", "4b", 0.0263, 0.1122, 0.5547], ["Ba", "4b", 0.0289, 0.3879, 0.5618], ["C", "2a", 0.5743, 0, 0.0665], ["O", "2a", 0.3421, 0, 0.7799], ["O", "2a", 0.6472, 0, 0.3669], ["O", "2a", 0.7393, 0, 0.0528], ["O", "4b", 0.0348, 0.1404, 0.069], ["O", "4b", 0.0364, 0.3548, 0.075], ["O", "4b", 0.0682, 0.2503, 0.6332]], "relaxed_in": "r²SCAN", "starting_structure": "a guess, made by putting other elements into another crystal's structure, and relaxing or resizing it with learned potentials"}, "ground_state": {"method": "r²SCAN", "program": "dft", "energy_above_hull_meV_per_atom": 0, "band_gap_eV": 1.9, "band_gap_with_spin_orbit_eV": 1.9, "magnetic_order": "none"}, "notes_on_the_results": {"notes": ["The remaining notes are on the crystal's structure and ground state.", "The crystal's relaxation moved far from the starting structure."]}, "run_times": {"this_property": ["HSE06 single point with band energies, 2 runs (16 atoms): 19 s (40 k-points, bands at 4 k-points) and 19 s (15 k-points, bands at 1 k-point) on 16 vCPUs.", "HSE06+SOC single point with band energies (16 atoms, 15 k-points, bands at 1 k-point): 88 s on 16 vCPUs (AMD EPYC).", "Together these used 34 vCPU-minutes."]}}